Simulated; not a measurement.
{"property": "how strain changes a point defect's energies", "host": "anatase TiO2", "formula": "TiO2", "defect": "Zn on a site of Ti", "symbol": "Zn_Ti", "method": "Plane-wave PAW DFT, in a supercell of 162 sites with one k-point away from Γ, Gaussian smearing of 0.01 eV and no symmetry, at 0 K and without vibrations, dispersion or spin–orbit coupling. Each charge starts from its own lowest site, structure and spin, which a search of many sites, rebonded shapes and random moves had found in r²SCAN and HSE06, without strain. HSE06 relaxed the atoms to 0.005 eV/Å without strain, and to 0.01 at each strain of the series. DD-r²SCAN and r²SCAN each moved the atoms again, without strain. Each method has its own lattice and elastic constants, and its cutoff's middle is 510 eV in HSE06, 570 eV in DD-r²SCAN and 570 eV in r²SCAN. DD-r²SCAN is a dielectric-dependent global hybrid on r²SCAN, whose 16.6% of exact exchange is the inverse of r²SCAN's optical permittivity. Each relaxed cell was searched for lower electronic states. A strained one starts from the unstrained structure and magnetic order, so another form may come lower under strain. Dipoles come from the stress less the perfect supercell's, averaged over the defect's own symmetry. Charged formation energies have Kumagai and Oba's correction, with r²SCAN's static permittivity and its slope in the strain. Their dipoles take the band edge's own slope, in place of the program's estimated offset.", "known_error": "Against measurements, and as a share of their mean size, HSE06 missed the volumes of 12 dopants in Si, Ge, GaAs and diamond by 20% on average, the pressure shifts of 16 levels in Si, Ge, GaAs and InP by 19%, and the traceless dipoles of 6 defects in Si and diamond by 26%, with every clear sign right. Most of those levels' shifts are largely the band's own. No other host was checked, and so no oxide or nitride.", "definitions": "Strain and stress are positive in tension. The conventional cell's a lies along x and its b in the plane of x and y, and tensors are listed as xx, yy, zz, yz, xz and xy. The elastic dipole is minus the formation energy's slope in the strain, with the atoms' chemical potentials fixed. The relaxation volume is that energy's slope in the pressure, where 1 Å³ is 6.24 meV/GPa. It's the crystal's change of volume at a fixed number of sites. An atom's listed neighbours are only its nearest, and may leave out bonds that are over about a tenth longer. A charged defect's values depend on where its electrons go, and have the Fermi level tied to the valence band's top unless they name the conduction band. Where a strain splits either edge, dipoles and slopes take its mean, while the series takes the highest valence state and the lowest conduction one. Under biaxial strain the crystal is a film on the named plane with a free face, and under uniaxial stress a bar along the named direction with free sides, both by linear elasticity. The values hold only for the printed form and its copies under the host's symmetry. Any form on an unlike site or along an unlike bond wasn't strained, though it can lie close in energy and have slopes of the other sign.", "notes": ["This host's static permittivity grows quickly under tension, and its inverse is extrapolated linearly, so charged states' values there are less sure.", "By the search it can also take the charge 0, +1 and +2, at which it wasn't strained."], "host_crystal": {"space_group": "I4_1/amd", "a_b_c_Å": {"HSE06": [3.759, 3.759, 9.586], "DD-r²SCAN": [3.758, 3.758, 9.541], "r²SCAN": [3.777, 3.777, 9.581]}, "volume_per_atom_Å3": {"HSE06": 11.29, "DD-r²SCAN": 11.23, "r²SCAN": 11.39}, "bulk_modulus_GPa": {"HSE06": 201, "DD-r²SCAN": 204, "r²SCAN": 189}, "elastic_constants_in_HSE06_GPa": {"C11": 371, "C12": 164, "C13": 159, "C33": 227, "C44": 53, "C66": 67}, "band_gap_eV": {"HSE06": 3.71, "DD-r²SCAN": 4.0, "r²SCAN": 2.52}, "gap_under_pressure_meV_per_GPa": {"HSE06": -1.3, "DD-r²SCAN": -1.5, "r²SCAN": -3.4}, "dipole_to_add_per_unit_charge_for_the_conduction_band_in_HSE06_eV": [3.4, 3.4, -2.6, 0.0, 0.0, 0.0]}, "states": [{"charge": -2, "net_spin_μB": 0, "structure_in_HSE06": {"point_group_within_0.1_Å": "-42m", "in_words": "One Zn has 4 O at 2.00 to 2.01 Å and 2 O at 2.17 Å, and lies on a site of Ti, which in the perfect crystal has 6 neighbours at a mean 1.94 Å.", "nearest_atoms_Å": ["Zn 0.00 0.00 0.00", "O 1.95 0.00 0.48", "O 0.00 -1.95 -0.48", "O -1.95 0.00 0.48", "O 0.00 1.95 -0.48", "O 0.00 0.00 -2.17", "O 0.00 0.00 2.17"]}, "Bader_charges_and_volumes_in_HSE06": "Zn +1.45 e and 8.4 Å³; the perfect host's O -1.23 e and 13.6 Å³; the perfect host's Ti +2.45 e and 6.8 Å³", "elastic_dipole_eV": {"HSE06": [10.1, 10.1, 3.9, 0.0, 0.0, 0.0], "DD-r²SCAN": [9.3, 9.3, 3.1, 0.0, 0.0, 0.0], "r²SCAN": [8.4, 8.4, 2.4, 0.0, 0.0, 0.0]}, "relaxation_volume_Å3": {"HSE06": 5.0, "DD-r²SCAN": 4.3, "r²SCAN": 3.8}, "relaxation_volume_with_the_Fermi_level_at_the_conduction_band_Å3": {"HSE06": 5.5, "DD-r²SCAN": 4.8, "r²SCAN": 4.9}, "slopes_of_the_formation_energy": {"meV_per_%_of_biaxial_strain": {"(0 0 1)": {"HSE06": -147, "DD-r²SCAN": -143, "r²SCAN": -134}}, "meV_per_%_of_strain_under_uniaxial_stress": {"[1 0 0]": {"HSE06": -58, "DD-r²SCAN": -57, "r²SCAN": -54}}}}], "agreement_of_the_methods": "Each of the defect's volumes and slopes has 3 methods. Of the 4 that aren't close to zero, they agree on every sign, and their range is a median 11% of the largest size.", "series_in_HSE06": {"hydrostatic_pressure": {"volume_change_%": [-1.5, 0.0, 1.5], "pressure_GPa": [3.09, 0.0, -2.93], "band_gap_eV": [3.703, 3.708, 3.711], "charge_-2": {"change_in_formation_energy_meV": [93, 0, -101], "mean_distance_from_Zn_to_its_6_nearest_O_Å": [2.049, 2.062, 2.076]}}, "biaxial_strain_on_(0 0 1)": {"strain_%": [-2.0, -1.0, 0.0, 1.0, 2.0], "stress_GPa": [-6.25, -3.12, 0.0, 3.17, 6.36], "volume_change_per_unit_strain": 0.6, "band_gap_eV": [3.934, 3.819, 3.708, 3.61, 3.522], "rise_of_the_valence_top_beyond_its_mean_slope_meV": [-16, -7, 0, -5, -17], "charge_-2": {"change_in_formation_energy_meV": [285, 152, 0, -148, -311], "mean_distance_from_Zn_to_its_6_nearest_O_Å": [2.058, 2.059, 2.062, 2.066, 2.071]}}, "uniaxial_stress_along_[1 0 0]": {"strain_%": [-1.0, 0.0, 1.0], "stress_GPa": [-2.52, 0.0, 2.47], "volume_change_per_unit_strain": 0.24, "band_gap_eV": [3.755, 3.708, 3.671], "rise_of_the_valence_top_beyond_its_mean_slope_meV": [-5, 0, -3], "charge_-2": {"change_in_formation_energy_meV": [66, 0, -55], "mean_distance_from_Zn_to_its_6_nearest_O_Å": [2.061, 2.062, 2.063]}}}, "run_times": ["HSE06 relaxation and search for lower states of the perfect supercell, in the DFT code (162 atoms): 39 s on one H200.", "HSE06 relaxation and search for lower states, in the DFT code (162 atoms): 1,959 s on 16 vCPUs (Intel Xeon).", "HSE06 relaxations and searches for lower states under strain of the perfect supercell, in the DFT code, 3 runs (162 atoms): 61 to 113 s each on one H200.", "HSE06 relaxations and searches for lower states under strain, in the DFT code (162 atoms): 17,235 s on 16 vCPUs (Intel Xeon).", "DD-r²SCAN relaxation and search for lower states of the perfect supercell, in the DFT code (162 atoms): 51 s on one H200.", "DD-r²SCAN relaxation and search for lower states, in the DFT code (162 atoms): 50 s on one H100.", "r²SCAN relaxation and search for lower states of the perfect supercell, in the DFT code (162 atoms): 199 s on 8 vCPUs (AMD EPYC).", "r²SCAN relaxation and search for lower states, in the DFT code (162 atoms): 1,171 s on 8 vCPUs (Intel Xeon)."]}